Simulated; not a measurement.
{"property": "how strain changes a point defect's energies", "host": "rutile SnO2", "formula": "SnO2", "defect": "Y on a site of Sn", "symbol": "Y_Sn", "method": "Plane-wave PAW DFT, in a supercell of 120 sites with one k-point away from Γ, Gaussian smearing of 0.01 eV and no symmetry, at 0 K and without vibrations, dispersion or spin–orbit coupling. Each charge starts from its own lowest site, structure and spin, which a search of many sites, rebonded shapes and random moves had found in r²SCAN and HSE06, without strain. HSE06 relaxed the atoms to 0.005 eV/Å without strain, and to 0.01 at each strain of the series. DD-r²SCAN, r²SCAN and HSEsol each moved the atoms again, without strain. Each method has its own lattice and elastic constants, and its cutoff's middle is 510 eV in HSE06, 570 eV in DD-r²SCAN, 570 eV in r²SCAN and 570 eV in HSEsol. DD-r²SCAN is a dielectric-dependent global hybrid on r²SCAN, whose 24.3% of exact exchange is the inverse of r²SCAN's optical permittivity. G₀W₀ gives only the slope of the host's gap, on r²SCAN's orbitals and lattice and among 4×4×4 k-points, and warned that its gap or screening isn't converged. Each relaxed cell was searched for lower electronic states, with an open shell's net spin held. A strained one starts from the unstrained structure and magnetic order, so another form may come lower under strain. Dipoles come from the stress less the perfect supercell's, averaged over the defect's own symmetry. Charged formation energies have Kumagai and Oba's correction, with r²SCAN's static permittivity and its slope in the strain. Their dipoles take the band edge's own slope, in place of the program's estimated offset.", "known_error": "Against measurements, and as a share of their mean size, HSE06 missed the volumes of 12 dopants in Si, Ge, GaAs and diamond by 20% on average, the pressure shifts of 16 levels in Si, Ge, GaAs and InP by 19%, and the traceless dipoles of 6 defects in Si and diamond by 26%, with every clear sign right. Most of those levels' shifts are largely the band's own. No other host was checked, and so no oxide or nitride.", "definitions": "Strain and stress are positive in tension. The conventional cell's a lies along x and its b in the plane of x and y, and tensors are listed as xx, yy, zz, yz, xz and xy. The elastic dipole is minus the formation energy's slope in the strain, with the atoms' chemical potentials fixed. The relaxation volume is that energy's slope in the pressure, where 1 Å³ is 6.24 meV/GPa. It's the crystal's change of volume at a fixed number of sites. An atom's listed neighbours are only its nearest, and may leave out bonds that are over about a tenth longer. A charged defect's values depend on where its electrons go, and have the Fermi level tied to the valence band's top unless they name the conduction band. Where a strain splits either edge, dipoles and slopes take its mean, while the series takes the highest valence state and the lowest conduction one. Under biaxial strain the crystal is a film on the named plane with a free face, and under uniaxial stress a bar along the named direction with free sides, both by linear elasticity. The values hold only for the printed form and its copies under the host's symmetry. Any form on an unlike site or along an unlike bond wasn't strained, though it can lie close in energy and have slopes of the other sign.", "notes": ["All the methods share a supercell and k-point that needn't have the host's symmetry. Where an unpaired electron has nearly equal orbitals to choose from, that can pick one or turn the dipole.", "r²SCAN has no value for the charge +1, since an atom moved 0.36 Å from HSE06's structure.", "r²SCAN has no value for the charge 0, since its spin was shared out differently."], "host_crystal": {"space_group": "P4_2/mnm", "a_b_c_Å": {"HSE06": [4.755, 4.755, 3.188], "DD-r²SCAN": [4.721, 4.721, 3.172], "r²SCAN": [4.76, 4.76, 3.201], "HSEsol": [4.718, 4.718, 3.172]}, "volume_per_atom_Å3": {"HSE06": 12.01, "DD-r²SCAN": 11.78, "r²SCAN": 12.08, "HSEsol": 11.77}, "bulk_modulus_GPa": {"HSE06": 206, "DD-r²SCAN": 227, "r²SCAN": 203, "HSEsol": 220}, "elastic_constants_in_HSE06_GPa": {"C11": 259, "C12": 173, "C13": 155, "C33": 454, "C44": 101, "C66": 206}, "band_gap_eV": {"HSE06": 2.94, "DD-r²SCAN": 4.32, "r²SCAN": 1.78, "HSEsol": 3.08}, "gap_under_pressure_meV_per_GPa": {"HSE06": 55.0, "DD-r²SCAN": 53.7, "r²SCAN": 53.5, "HSEsol": 53.4, "G₀W₀": 69.0}, "dipole_to_add_per_unit_charge_for_the_conduction_band_in_HSE06_eV": [10.5, 10.5, 15.2, 0.0, 0.0, 0.0]}, "states": [{"charge": 1, "net_spin_μB": 2, "structure_in_HSE06": {"point_group_within_0.04_Å": "mm2", "in_words": "One Y has 4 O at 2.11 to 2.17 Å and 2 O at 2.39 Å, and lies 0.36 Å from a site of Sn, which in the perfect crystal has 6 neighbours at a mean 2.06 Å. The largest moments, in μB, are 0.84 on O and 0.84 on O.", "nearest_atoms_Å": ["Y 0.00 0.00 0.00", "O 0.76 -0.75 1.82", "O 0.76 -0.75 -1.82", "O 1.21 1.81 0.00", "O -1.79 -1.24 0.00", "O -1.20 1.20 -1.69", "O -1.20 1.20 1.69"]}, "Bader_charges_and_volumes_in_HSE06": "Y +2.28 e and 11.8 Å³; the perfect host's O -1.32 e and 13.1 Å³; the perfect host's Sn +2.64 e and 9.8 Å³", "elastic_dipole_eV": {"HSE06": [13.7, 13.7, 18.6, 0.0, 0.0, -6.9], "DD-r²SCAN": [15.0, 15.0, 20.2, 0.0, 0.0, -7.9], "HSEsol": [13.6, 13.6, 18.7, 0.0, 0.0, -6.5]}, "relaxation_volume_Å3": {"HSE06": 11.3, "DD-r²SCAN": 11.3, "HSEsol": 10.6}, "relaxation_volume_with_the_Fermi_level_at_the_conduction_band_Å3": {"HSE06": 20.2, "DD-r²SCAN": 19.9, "HSEsol": 19.1}, "slopes_of_the_formation_energy": {"meV_per_%_of_biaxial_strain": {"(0 0 1)": {"HSE06": -147, "DD-r²SCAN": -160, "HSEsol": -141}}, "meV_per_%_of_strain_under_uniaxial_stress": {"[1 0 0]": {"HSE06": -31, "DD-r²SCAN": -32, "HSEsol": -28}}}}, {"charge": 0, "net_spin_μB": 1, "structure_in_HSE06": {"point_group_within_0.04_Å": "m", "in_words": "One Y has 5 O at 2.13 to 2.22 Å and 1 O at 2.37 Å, and lies 0.17 Å from a site of Sn, which in the perfect crystal has 6 neighbours at a mean 2.06 Å. The largest moments, in μB, are 0.82 on O.", "nearest_atoms_Å": ["Y 0.00 0.00 0.00", "O 0.88 -0.88 -1.73", "O 1.40 1.67 0.08", "O -1.66 -1.41 0.08", "O 0.87 -0.86 1.82", "O -1.06 1.06 -1.64", "O -1.08 1.08 1.81"]}, "Bader_charges_and_volumes_in_HSE06": "Y +2.29 e and 11.8 Å³", "elastic_dipole_eV": {"HSE06": [13.2, 13.2, 17.0, -0.6, 0.6, -1.1], "DD-r²SCAN": [14.7, 14.7, 18.6, -0.6, 0.6, -1.6], "HSEsol": [13.4, 13.4, 17.1, -0.6, 0.6, -0.9]}, "relaxation_volume_Å3": {"HSE06": 10.8, "DD-r²SCAN": 10.9, "HSEsol": 10.3}, "slopes_of_the_formation_energy": {"meV_per_%_of_biaxial_strain": {"(0 0 1)": {"HSE06": -147, "DD-r²SCAN": -165, "HSEsol": -148}}, "meV_per_%_of_strain_under_uniaxial_stress": {"[1 0 0]": {"HSE06": -31, "DD-r²SCAN": -33, "HSEsol": -29}}}}, {"charge": -1, "net_spin_μB": 0, "structure_in_HSE06": {"point_group_within_0.1_Å": "mmm", "in_words": "One Y has 6 O at 2.19 to 2.21 Å, and lies on a site of Sn, which in the perfect crystal has 6 neighbours at a mean 2.06 Å.", "nearest_atoms_Å": ["Y 0.00 0.00 0.00", "O 1.55 1.54 0.00", "O -1.55 -1.54 0.00", "O -0.96 0.96 -1.74", "O 0.96 -0.96 1.74", "O 0.96 -0.96 -1.74", "O -0.96 0.96 1.74"]}, "Bader_charges_and_volumes_in_HSE06": "Y +2.30 e and 11.6 Å³", "elastic_dipole_eV": {"HSE06": [12.5, 12.5, 16.1, 0.0, 0.0, 3.7], "DD-r²SCAN": [14.0, 14.0, 17.6, 0.0, 0.0, 3.8], "r²SCAN": [12.4, 12.4, 15.8, 0.0, 0.0, 3.7], "HSEsol": [13.0, 13.0, 16.3, 0.0, 0.0, 3.6]}, "relaxation_volume_Å3": {"HSE06": 10.2, "DD-r²SCAN": 10.3, "r²SCAN": 10.3, "HSEsol": 9.9}, "relaxation_volume_with_the_Fermi_level_at_the_conduction_band_Å3": {"HSE06": 1.4, "DD-r²SCAN": 1.7, "r²SCAN": 1.7, "HSEsol": 1.3}, "slopes_of_the_formation_energy": {"meV_per_%_of_biaxial_strain": {"(0 0 1)": {"HSE06": -139, "DD-r²SCAN": -157, "r²SCAN": -139, "HSEsol": -145}}, "meV_per_%_of_strain_under_uniaxial_stress": {"[1 0 0]": {"HSE06": -29, "DD-r²SCAN": -31, "r²SCAN": -28, "HSEsol": -29}}}}], "levels": [{"transition": "(+1/0)", "above_the_valence_band_eV": {"HSE06": 0.31, "DD-r²SCAN": 0.95, "HSEsol": 0.23}, "growth_of_its_distance_from_the_valence_band_meV_per_GPa": {"HSE06": -4, "DD-r²SCAN": -3, "HSEsol": -2}, "growth_of_its_distance_from_the_conduction_band_meV_per_GPa": {"HSE06": 59, "DD-r²SCAN": 56, "HSEsol": 55}}, {"transition": "(0/-1)", "above_the_valence_band_eV": {"HSE06": 0.54, "DD-r²SCAN": 1.16, "HSEsol": 0.46}, "growth_of_its_distance_from_the_valence_band_meV_per_GPa": {"HSE06": -4, "DD-r²SCAN": -3, "HSEsol": -2}, "growth_of_its_distance_from_the_conduction_band_meV_per_GPa": {"HSE06": 59, "DD-r²SCAN": 57, "HSEsol": 56}}], "agreement_of_the_methods": "Each of the defect's volumes and slopes has 3 to 4 methods. Of the 13 that aren't close to zero, they agree on every sign, and their range is a median 10% of the largest size. They agree on the order of the charges' volumes.", "series_in_HSE06": {"hydrostatic_pressure": {"volume_change_%": [-1.5, 0.0, 1.5], "pressure_GPa": [3.22, 0.0, -2.96], "band_gap_eV": [3.117, 2.944, 2.778], "charge_+1": {"change_in_formation_energy_meV": [216, 0, -216], "the_same_at_the_conduction_band_meV": [389, 0, -382], "mean_distance_from_Y_to_its_4_nearest_O_Å": [2.132, 2.143, 2.153]}, "charge_0": {"change_in_formation_energy_meV": [210, 0, -205], "mean_distance_from_Y_to_its_6_nearest_O_Å": [2.199, 2.21, 2.221]}, "charge_-1": {"change_in_formation_energy_meV": [202, 0, -195], "mean_distance_from_Y_to_its_6_nearest_O_Å": [2.19, 2.201, 2.212]}, "(+1/0)_above_the_valence_band_eV": [0.303, 0.309, 0.32], "(0/-1)_above_the_valence_band_eV": [0.527, 0.535, 0.545]}, "biaxial_strain_on_(0 0 1)": {"strain_%": [-2.0, -1.0, 0.0, 1.0, 2.0], "stress_GPa": [-6.99, -3.38, 0.0, 3.14, 6.02], "volume_change_per_unit_strain": 1.32, "band_gap_eV": [3.184, 3.058, 2.944, 2.844, 2.76], "rise_of_the_valence_top_beyond_its_mean_slope_meV": [-8, -2, 0, -2, -9], "charge_+1": {"change_in_formation_energy_meV": [284, 145, 0, -147, -291], "the_same_at_the_conduction_band_meV": [523, 259, 0, -247, -475], "mean_distance_from_Y_to_its_4_nearest_O_Å": [2.125, 2.134, 2.143, 2.152, 2.162]}, "charge_0": {"change_in_formation_energy_meV": [305, 150, 0, -143, -276], "mean_distance_from_Y_to_its_6_nearest_O_Å": [2.197, 2.203, 2.21, 2.217, 2.224]}, "charge_-1": {"change_in_formation_energy_meV": [305, 147, 0, -134, -253], "mean_distance_from_Y_to_its_6_nearest_O_Å": [2.185, 2.193, 2.201, 2.208, 2.216]}, "(+1/0)_above_the_valence_band_eV": [0.331, 0.315, 0.309, 0.313, 0.324], "(0/-1)_above_the_valence_band_eV": [0.536, 0.532, 0.535, 0.544, 0.559]}, "uniaxial_stress_along_[1 0 0]": {"strain_%": [-1.0, 0.0, 1.0], "stress_GPa": [-1.34, 0.0, 1.36], "volume_change_per_unit_strain": 0.27, "band_gap_eV": [2.968, 2.944, 2.923], "charge_+1": {"change_in_formation_energy_meV": [24, 0, -35], "the_same_at_the_conduction_band_meV": [48, 0, -56], "mean_distance_from_Y_to_its_4_nearest_O_Å": [2.141, 2.143, 2.145]}, "charge_0": {"change_in_formation_energy_meV": [28, 0, -32], "mean_distance_from_Y_to_its_6_nearest_O_Å": [2.209, 2.21, 2.212]}, "charge_-1": {"change_in_formation_energy_meV": [32, 0, -29], "mean_distance_from_Y_to_its_6_nearest_O_Å": [2.199, 2.201, 2.203]}, "(+1/0)_above_the_valence_band_eV": [0.314, 0.309, 0.312], "(0/-1)_above_the_valence_band_eV": [0.538, 0.535, 0.539]}}, "run_times": ["HSE06 relaxation and search for lower states of the perfect supercell, in the DFT code (120 atoms): 27 s on one H200.", "HSE06 relaxation and search for lower states, in the DFT code, 3 runs (120 atoms): 28 to 47 s each on one H100.", "HSE06 relaxations and searches for lower states under strain of the perfect supercell, in the DFT code, 2 runs (120 atoms): 42 to 43 s each on one H200.", "HSE06 relaxations and searches for lower states under strain of the perfect supercell, in the DFT code (120 atoms): 67 s on one H100.", "HSE06 relaxations and searches for lower states under strain, in the DFT code, 3 runs (120 atoms): 186 to 206 s each on one H100.", "DD-r²SCAN relaxation and search for lower states of the perfect supercell, in the DFT code (120 atoms): 31 s on one H200.", "DD-r²SCAN relaxation and search for lower states, in the DFT code, 3 runs (120 atoms): 33 to 67 s each on one H100.", "r²SCAN relaxation and search for lower states of the perfect supercell, in the DFT code (120 atoms): 69 s on 8 vCPUs (AMD EPYC).", "r²SCAN relaxation and search for lower states, in the DFT code, 3 runs (120 atoms): 154 to 601 s each on 8 vCPUs (AMD EPYC).", "HSEsol relaxation and search for lower states of the perfect supercell, in the DFT code (120 atoms): 30 s on one H200.", "HSEsol relaxation and search for lower states, in the DFT code, 3 runs (120 atoms): 54 to 67 s each on one H100."]}